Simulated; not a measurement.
{"series": "The cleavage of zinc-blende crystals on (1 1 0), with H between sites, 2 in 1 cell", "what_changes": "the crystal", "about": "These values are gathered from the members' own records, and the series may have further members that aren't given here. A pair of members is compared in the methods that have both. The methods disagree on it if two put it in opposite orders, each by more than any stated margin, and it's otherwise too close to tell if one is within that margin. Signs are counted likewise. A percentage is null where the mean size is within the margin. Agreement between methods doesn't show that they're right.", "quantities": [{"quantity": "the change in the relaxed work of separation, in eV for each guest", "methods_and_checks": ["The work of separation is the energy to part the crystal at a cut, per unit area, and so is the sum of the two new faces' energies. The rigid one moves the two sides apart with no atom relaxed, and the traction is its slope with the opening. The relaxed work's change for each guest is the guest's energy on the new face less that in the crystal, which is the segregation energy in Rice and Wang's theory of embrittlement. A negative one weakens the crystal. The number of guests is fixed, as in a fast fracture, and every cell is neutral. r²SCAN relaxed a member in VASP 6.6.1 (a patched build), and any other functional is a single point on its structures, strained to its own lattice but for HSE06 and r²SCAN+rVV10. Values of this sort haven't been checked against measurements."], "members": [{"member": "GaAs", "note": "The parted crystal is nearly as low as the guests' form in the crystal, or lower. So that form is probably only metastable, and a crack with the guests on its faces, which wasn't searched, may lie lower. ", "r2SCAN": -0.67, "PBEsol": -0.54, "r2SCAN+rVV10": -0.65, "HSE06": -0.67}, {"member": "InP", "r2SCAN": -0.65, "PBEsol": -0.56, "r2SCAN+rVV10": -0.63, "HSE06": -0.68}], "agreement": {"margin": 0.03, "all methods": {"on_each_member's_sign": {"agree": 2, "disagree": 0}, "on_each_pair's_order": {"agree": 0, "disagree": 0, "too_close_to_tell": 1}}, "PBEsol against r2SCAN": {"on_each_member's_sign": {"agree": 2, "disagree": 0}, "on_each_pair's_order": {"agree": 0, "disagree": 0, "too_close_to_tell": 1}, "mean_difference": 0.11, "mean_absolute_difference_as_percent_of_the_mean_size": 16.7, "mean_absolute_difference_in_changes_between_members_as_percent_of_their_mean_size": null}, "r2SCAN+rVV10 against r2SCAN": {"on_each_member's_sign": {"agree": 2, "disagree": 0}, "on_each_pair's_order": {"agree": 0, "disagree": 0, "too_close_to_tell": 1}, "mean_difference": 0.02, "mean_absolute_difference_as_percent_of_the_mean_size": 3.0, "mean_absolute_difference_in_changes_between_members_as_percent_of_their_mean_size": null}, "HSE06 against r2SCAN": {"on_each_member's_sign": {"agree": 2, "disagree": 0}, "on_each_pair's_order": {"agree": 0, "disagree": 0, "too_close_to_tell": 1}, "mean_difference": -0.015, "mean_absolute_difference_as_percent_of_the_mean_size": 2.3, "mean_absolute_difference_in_changes_between_members_as_percent_of_their_mean_size": null}}}, {"quantity": "the change in the peak of the rigid traction, in per cent"}]}